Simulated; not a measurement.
{"formula": "La3Ga2Ge3", "space_group": "I4cm", "property": "orbital make-up of the electronic states", "method": {"name": "r²SCAN, with Löwdin's projections of the states", "program": "our DFT code", "known_error": "In our tests on 61 crystals, our DFT code and VASP agreed within 0.05 eV on a centre and 1 point on a share nine times in ten, but another choice of orbitals often changes a share by 10 to 60% of itself, and typically moves a centre by 0.1 eV, or by 0.3 for an early metal's d and 0.7 for a metal's p."}, "notes": ["Our DFT code projects the states on free atoms' orbitals, made orthogonal by Löwdin's method, and our own script averages over energy, so counts and shares are approximate.", "A shell's centre is the mean energy of the middle 80% of its filled states, over all its element's atoms, and its marks are the means around their 10% and 90% points. Its count includes its share of the bonds, so a formally empty shell has one too.", "Energies are from the Fermi level, and states are counted down to −12 eV, or −17 for La 5d, Ga 4s, Ga 4p, Ge 4s and Ge 4p. A shell may have gaps between its marks, so its centre is a mean and needn't be a level. Weight in a distant band can pull a mark far out, and the centre too.", "Densities of states are of both spins, and are converged to about 5%, except beside narrow peaks and in dips. Those at the Fermi level are averaged over about 0.1 eV, so beside a steep edge they take in its tail.", "The rest of the states lies in shells that aren't named, such as most elements' outer s, or in no orbital, as between the atoms. Most metals' empty p shells aren't projected on, so their neighbours' counts and shares take in part of that weight.", "The d shell of La is wide enough to take in part of the neighbours' states, so its weight in the filled states and at the Fermi level can be too high.", "The f shell of La is empty in the free atom, so its count is mixed in from other states, and its weight in the filled states and at the Fermi level depends much on the projection."], "caution": "The crystal's structure or ground state is in some doubt; see the notes after the results.", "structure": {"cell": {"a": 8.207, "c": 11.667}, "sites": [["La", "4a", 0, 0, 0], ["La", "8c", 0.166, 0.666, 0.2429], ["Ga", "8c", 0.1352, 0.6352, 0.9382], ["Ge", "4a", 0, 0, 0.2528], ["Ge", "8c", 0.1463, 0.6463, 0.5453]], "relaxed_in": "r²SCAN", "starting_structure": "a guess, made by putting other elements into another crystal's structure, and relaxing or resizing it with learned potentials"}, "values": {"filled_shells": {"La 5d": {"electrons_per_atom": 2.2, "centre_eV": -2.13, "lower_mark_eV": -7.2, "upper_mark_eV": -0.4}, "La 4f": {"electrons_per_atom": 0.2, "centre_eV": -1.19, "lower_mark_eV": -4.7, "upper_mark_eV": -0.1}, "Ga 4s": {"electrons_per_atom": 1.2, "centre_eV": -5.92, "lower_mark_eV": -9.6, "upper_mark_eV": -2.7}, "Ga 4p": {"electrons_per_atom": 2.0, "centre_eV": -2.77, "lower_mark_eV": -9.0, "upper_mark_eV": -0.7}, "Ge 4s": {"electrons_per_atom": 1.3, "centre_eV": -7.9, "lower_mark_eV": -9.8, "upper_mark_eV": -4.9}, "Ge 4p": {"electrons_per_atom": 2.8, "centre_eV": -1.99, "lower_mark_eV": -6.0, "upper_mark_eV": -0.5}}, "states_at_the_fermi_level_per_eV_per_atom": 0.48, "mean_states_per_eV_per_atom_in_ranges_from_the_fermi_level": {"−1.5 to 0 eV": 0.68, "−0.3 to 0 eV": 0.55, "0 to 0.3 eV": 0.33, "0 to 1.5 eV": 0.44}, "shares_at_the_fermi_level_percent": {"La 5d": 37, "Ge 4p": 35, "Ga 4p": 12, "La 4f": 8, "Ga 4s": 3, "Ge 4s": 1, "the rest": 4}, "states_at_the_fermi_level_per_eV_per_atom_of_its_element": {"La 5d": 0.47, "La 4f": 0.11, "Ga 4s": 0.056, "Ga 4p": 0.23, "Ge 4s": 0.013, "Ge 4p": 0.44}}, "ground_state": {"method": "r²SCAN", "program": "our DFT code", "energy_above_hull_meV_per_atom": 26, "magnetic_order": "none"}, "notes_on_the_results": {"notes": ["Within 1.5 eV of the Fermi level the density of states, per eV and atom and averaged over about 0.1 eV, is highest (1.19) at the lower end of that range. Within 1.5 eV of the Fermi level it is lowest (0.096) at +0.50 eV.", "The remaining notes are on the crystal's structure and ground state.", "Another structure of this formula, one built by analogy with a form of Er₃Ga₂Ge₃, in space group Cmcm, lies 14 meV per atom below the crystal."]}, "run_times": {"this_property": ["Our DFT code, r²SCAN single point with density of states (16 atoms, 6×6×6 k-mesh, 11×11×11 k-mesh for the density of states): 3.0 min on 16 vCPUs (Intel Xeon)."]}}